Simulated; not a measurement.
{"formula": "Ba3HfRu2O9", "space_group": "P6_3/mmc", "property": "a calculation that gave no result", "of": {"calculation": "the dielectric response"}, "method": {"name": "the dielectric response, for the crystal as relaxed in r²SCAN", "program": "dft"}, "notes": ["Perturbation theory here doesn't take r²SCAN with spin. So this calculation moves atoms for the vibrations and the Born charges, and takes the electronic permittivity from HSE06, or failing that from PBEsol. It also repeats the whole in PBEsol, for comparison. But where the gap on the k-mesh is under 0.3 eV, it first relaxes the crystal again, with a U or in PBEsol, and in PBEsol perturbation theory gives everything.", "The remaining notes are on the crystal's structure and ground state.", "Without a U, r²SCAN can turn an insulating oxide or halide with moments into a metal.", "The magnetic orders were compared without spin–orbit coupling, which is strong on Ru, and can change which is lowest.", "r²SCAN can give a metal moments that are too large, or that the real one lacks, and can choose the wrong order."], "caution": "Some of these results are doubtful; see the notes after them.", "structure": {"cell": {"a": 5.791, "c": 14.282}, "sites": [["Ba", "2b", 0, 0, 0.25], ["Ba", "4f", "1/3", "2/3", 0.0912], ["Hf", "2a", 0, 0, 0], ["Ru", "4f", "1/3", "2/3", 0.6634], ["O", "6h", 0.5111, 0.0222, 0.25], ["O", "12k", 0.1695, 0.339, 0.5828]], "relaxed_in": "r²SCAN", "starting_structure": "a guess, made by putting other elements into another crystal's structure, and relaxing or resizing it with learned potentials"}, "ground_state": {"method": "r²SCAN", "program": "dft", "energy_above_hull_meV_per_atom": 8, "magnetic_order": "antiferromagnetic"}, "notes_on_the_results": {"notes": ["Those differ slightly, which adds to the error of any difference between the runs, and can by itself fail a check.", "In r²SCAN the gap is under 0.3 eV, so the crystal was relaxed again in PBEsol+U, with a U of 3.5 eV on Ru. Its cell is then 0.9% smaller, with the space group Pca2_1, and its gap on the k-mesh is 0.78 eV. This cell's response would need more memory than we allow."]}, "run_times": {"this_calculation": ["PBEsol+U single point, 6 runs (60 atoms, 12 k-points, spin-polarised): 64 s to 7.9 min each on 16 vCPUs, summing to 19 min.", "PBEsol+U single point (60 atoms, 64 k-points, spin-polarised): 36 min on 32 vCPUs (Intel Xeon).", "PBEsol+U search for the lowest filling of the orbitals, 2 runs (60 atoms, 4 k-points, spin-polarised, light settings): 3.9 to 17 min each on 16 vCPUs (AMD EPYC).", "PBEsol+U single point, 3 runs (60 atoms, 12 k-points, spin-polarised): 37 to 64 s each on 16 vCPUs, summing to 2.3 min.", "PBEsol+U relaxation, 4 runs (60 atoms, spin-polarised): from 6.3 min (30 k-points, 12 steps) to 28 min (30 k-points, 14 steps) on 16 vCPUs, summing to 55 min.", "PBEsol+U single point with band energies, 2 runs (60 atoms, 48 k-points, spin-polarised): 2.6 min (bands at 41 k-points) and 5.8 min (bands at 87 k-points) on 16 vCPUs (AMD EPYC).", "PBEsol+U DFPT Γ-point phonons, permittivity and Born charges with their ground state, out of memory (60 atoms, 48 k-points, spin-polarised): 21 min on 16 vCPUs (AMD EPYC).", "Together these used 53 vCPU-hours."]}}